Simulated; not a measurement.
{"formula": "K4RhO4", "space_group": "C2/m", "property": "altermagnetism and spin splitting", "method": {"name": "r²SCAN", "program": "dft", "known_error": "Its classing of a given order agreed with a second analysis for all 137 antiferromagnets in our tests, so it is as sure as the calculated order and structure."}, "notes": ["The remaining notes are on the crystal's structure and ground state.", "r²SCAN can choose the wrong magnetic order, or give one to a crystal that really has none."], "caution": "The crystal's structure or ground state is in some doubt; see the notes after the results.", "structure": {"cell": {"a": 9.029, "b": 6.308, "c": 6.09, "beta": 104.77}, "sites": [["K", "4i", 0.1904, 0, 0.5864], ["K", "4i", 0.3774, 0, 0.1388], ["Rh", "2a", 0, 0, 0], ["O", "8j", 0.108, 0.2134, 0.2008]], "relaxed_in": "r²SCAN", "starting_structure": "a guess, made by putting other elements into another crystal's structure, and relaxing or resizing it with learned potentials"}, "values": {"is_altermagnet": false, "largest_spin_moment_within_a_sphere_μB": 1.34}, "ground_state": {"method": "r²SCAN", "program": "dft", "energy_above_hull_meV_per_atom": 0, "magnetic_order": "antiferromagnetic"}, "notes_on_the_results": {"notes": ["In the calculated order, spins are opposed in half of the Rh–Rh pairs at 5.51 Å and in none at 6.09 Å. The real crystal's pattern can be another.", "It isn't an altermagnet, since a translation takes one spin's atoms to the other's, which makes the two spins' bands the same at every k-point. None of the orders that were searched is one.", "The remaining notes are on the crystal's structure and ground state.", "Without a U, the gap in r²SCAN of a compound with moments on an open d shell can be several times too narrow.", "The ground state leaves out spin–orbit coupling, which is strong on Rh, and can change or remove the moments, and with them the order and any gap."]}}